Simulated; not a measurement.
{"material": "amorphous Si₉₂Ti₈ oxide", "family": "silicate, aluminate and oxynitride glasses", "design": {"Al": 0, "Mg": 0, "Sr": 0, "La": 0, "Y": 0, "Sc": 0, "Ta": 0, "Ti": 8, "nitrogen": 0}, "nominal_atomic_percent": {"Si": 30.67, "Ti": 2.67, "O": 66.67}, "method": "One small cell of this glass, which a learned potential quenched from the melt. r²SCAN in the DFT code relaxed the atoms without spin, in a cell whose volume the potential had set, and HSE06 was run on the result. A gap lies between a cell's highest filled and lowest empty levels at Γ, so tail and defect states count. The formation energy is from the elements' crystals and O₂ and N₂ molecules, with no correction. The quench is many orders of magnitude faster than any real melt's, and the glass has no hydrogen or pores, so a deposited film may be denser or lighter. This composition may crystallise or unmix when it is really melted.", "check_against_measurements": "None of these values has been checked against measurements.", "atoms_in_the_cell": {"O": 54, "Si": 25, "Ti": 2}, "shows_crystalline_order": false, "formation_energy_ev_per_atom": -2.915, "r2scan_gap_ev": 3.82, "hse06_gap_ev": 5.148, "relaxation": {"converged": true, "steps": 6, "energy_change_ev": -0.078, "largest_force_left_ev_per_angstrom": 0.046}, "structure_from_the_learned_potential": {"cubic_cell_side_angstrom": 10.796, "positions_angstrom": {"O": [[7.184, 1.712, 5.751], [9.867, 1.078, 5.735], [0.971, 6.446, 5.524], [9.731, 8.146, 2.247], [8.984, 3.566, 8.64], [9.687, 6.061, 4.006], [4.787, 8.181, 10.262], [2.931, 6.19, 7.999], [6.21, 10.242, 0.292], [4.312, 2.666, 1.581], [6.538, 4.334, 5.7], [3.656, 10.468, 10.712], [3.182, 1.784, 9.151], [0.724, 0.36, 3.941], [2.283, 9.493, 2.837], [1.723, 6.062, 10.36], [0.524, 5.08, 8.345], [2.39, 9.977, 8.529], [4.496, 2.462, 6.028], [4.86, 6.112, 6.386], [1.764, 1.881, 5.858], [6.569, 4.06, 1.95], [1.97, 1.392, 1.897], [5.669, 6.259, 1.053], [8.157, 6.076, 1.963], [9.169, 6.188, 9.127], [2.763, 8.249, 6.446], [7.125, 7.214, 5.92], [9.649, 8.587, 10.428], [9.618, 7.889, 5.876], [5.463, 6.049, 9.065], [2.137, 4.206, 1.549], [6.717, 1.456, 1.796], [2.809, 4.548, 5.701], [8.001, 1.518, 10.346], [9.491, 5.326, 6.573], [7.307, 7.493, 10.309], [8.551, 10.379, 1.288], [5.671, 2.6, 3.828], [6.458, 2.641, 8.54], [0.041, 5.811, 1.629], [4.25, 4.0, 8.085], [8.476, 1.037, 7.891], [0.968, 7.812, 8.265], [2.434, 6.967, 1.8], [7.952, 9.943, 6.017], [0.893, 10.132, 6.465], [4.489, 8.811, 1.931], [6.124, 6.019, 3.761], [8.282, 8.421, 8.077], [2.93, 2.873, 3.758], [0.3, 10.212, 1.369], [3.456, 7.344, 4.064], [4.838, 0.284, 8.234]], "Si": [[5.81, 6.946, 10.377], [8.19, 8.378, 6.455], [6.224, 5.94, 5.401], [7.379, 0.507, 0.676], [9.759, 9.318, 1.108], [0.649, 0.666, 5.533], [6.624, 5.645, 2.224], [6.048, 2.794, 5.354], [5.803, 2.688, 2.238], [2.782, 2.799, 2.15], [8.378, 0.71, 6.308], [8.001, 2.237, 8.872], [10.161, 6.403, 5.513], [1.488, 6.326, 8.78], [1.727, 9.042, 7.39], [9.627, 6.531, 2.457], [1.345, 10.775, 2.488], [4.435, 5.565, 7.935], [9.7, 4.979, 8.171], [8.654, 7.693, 9.472], [4.799, 9.464, 0.464], [2.9, 2.992, 5.354], [3.486, 0.172, 9.161], [3.172, 8.141, 2.667], [1.606, 5.73, 1.156]], "Ti": [[4.703, 2.232, 8.13], [2.786, 6.577, 5.608]]}}, "structure_relaxed_by_dft": {"cubic_cell_side_angstrom": 10.796, "positions_angstrom": {"O": [[7.194, 1.712, 5.75], [9.872, 1.062, 5.719], [0.97, 6.448, 5.522], [9.738, 8.155, 2.244], [8.971, 3.574, 8.632], [9.683, 6.089, 4.014], [4.795, 8.193, 10.258], [2.924, 6.193, 8.006], [6.193, 10.257, 0.305], [4.321, 2.669, 1.592], [6.545, 4.335, 5.708], [3.647, 10.463, 10.721], [3.182, 1.784, 9.146], [0.76, 0.374, 3.936], [2.255, 9.472, 2.808], [1.688, 6.053, 10.358], [0.518, 5.076, 8.325], [2.417, 9.971, 8.514], [4.498, 2.447, 6.026], [4.86, 6.122, 6.392], [1.77, 1.878, 5.882], [6.577, 4.074, 1.944], [1.998, 1.372, 1.856], [5.668, 6.275, 1.065], [8.156, 6.101, 1.971], [9.18, 6.195, 9.125], [2.753, 8.25, 6.419], [7.146, 7.201, 5.934], [9.651, 8.582, 10.432], [9.628, 7.901, 5.899], [5.458, 6.047, 9.074], [2.135, 4.192, 1.549], [6.731, 1.474, 1.797], [2.814, 4.55, 5.666], [7.985, 1.514, 10.333], [9.482, 5.338, 6.576], [7.312, 7.486, 10.328], [8.539, 10.375, 1.279], [5.685, 2.622, 3.836], [6.461, 2.617, 8.516], [0.04, 5.815, 1.647], [4.25, 3.996, 8.107], [8.501, 1.045, 7.885], [0.969, 7.806, 8.262], [2.441, 6.953, 1.774], [7.962, 9.943, 6.028], [0.902, 10.125, 6.463], [4.483, 8.798, 1.931], [6.136, 6.025, 3.775], [8.272, 8.421, 8.09], [2.911, 2.843, 3.755], [0.282, 10.234, 1.365], [3.413, 7.323, 4.047], [4.855, 0.303, 8.276]], "Si": [[5.805, 6.948, 10.379], [8.197, 8.384, 6.476], [6.229, 5.939, 5.416], [7.372, 0.513, 0.674], [9.756, 9.325, 1.106], [0.66, 0.66, 5.529], [6.628, 5.655, 2.23], [6.054, 2.799, 5.363], [5.807, 2.7, 2.243], [2.786, 2.785, 2.146], [8.39, 0.714, 6.311], [7.993, 2.233, 8.864], [10.154, 6.412, 5.524], [1.479, 6.313, 8.777], [1.733, 9.039, 7.394], [9.631, 6.546, 2.46], [1.347, 10.78, 2.473], [4.42, 5.549, 7.937], [9.694, 4.979, 8.17], [8.657, 7.689, 9.481], [4.791, 9.464, 0.467], [2.899, 2.988, 5.356], [3.491, 0.174, 9.173], [3.154, 8.132, 2.644], [1.596, 5.712, 1.154]], "Ti": [[4.697, 2.202, 8.12], [2.77, 6.589, 5.604]]}}, "run_times": ["a learned potential's quench at 7 K/ps in LAMMPS, 4 melts to a run, 4 runs (399 atoms): 3,193 to 4,071 s each on 4 vCPUs (AMD EPYC, Intel Xeon).", "a learned potential's quench of 6 small cells in LAMMPS (81 atoms): 198 s on 4 vCPUs (Intel Xeon).", "r²SCAN relaxation, 6 runs (81 atoms): 24 to 135 s each on 16 vCPUs (AMD EPYC, Intel Xeon).", "r²SCAN single point, 6 runs (81 atoms): 4 to 68 s each on 16 vCPUs (AMD EPYC, Intel Xeon).", "HSE06 single point, 6 runs (81 atoms): 13 to 21 s each on 16 vCPUs (AMD EPYC)."]}